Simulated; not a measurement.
{"material": "P6₃/mmc La(0001) on P-4m2 InGaP₂(112) [zincblende (110)]", "family": "metals on semiconductors and insulators", "design": {"substrate": "InGaP2", "film": "La", "fit": 1}, "method": "One abrupt interface between two stoichiometric slabs in vacuum, at 0 K, with the film strained to the substrate. Indices are on the axes of each space group's standard setting. Each crystal was relaxed beforehand in r²SCAN+rVV10 in VASP. The learned potential PET-MAD ranked its faces and endings, and with D3 chose the arrangement, and but for magnetic metals and some other magnets set the film's thinning and inner displacements and each slab's far face, which DFT holds as they are. r²SCAN+rVV10 in our DFT code (PAW, 480 eV, dipole correction) relaxed up to 6 Å on each side of the interface, and the same atoms of each slab alone, for up to three pairs of endings. The values are those of the pair with the highest work of separation less the cost of its two cuts, which is the potential's less what the bare slabs gain in DFT. Band edges are those of the unstrained bulk crystals in HSE06, plus any spin–orbit shift from r²SCAN in VASP, lined up by the atoms' potentials in each slab's middle, and followed to the interface along any field there.", "check_against_measurements": {"summary": "The barriers were compared with published measurements on 249 pairs, whatever face was measured and with a pair's two barriers related by its measured gap, and were 0.45 eV off for electrons and 0.53 for holes (root mean square), with the largest misses on wide gaps. Their differences between two substrates under one metal beat predicting none, though for electrons only narrowly without the gaps of over 5 eV, but those between two metals on one substrate didn't: they were 0.44 eV off against 0.38, though 70% of those measured at 0.2 eV or more had the right sign. The works were compared with those of 62 pairs, mostly from liquid drops on ceramics or glass and then raised by 28% (the median by which the solid metals' calculated surface energies exceed their liquids' measured surface tensions), and were 0.76 J/m² too high on average, most of all on nitrides, SiC and diamond, and their differences were worse than predicting none (1.04 against 0.54 J/m²). The dipole is unchecked. Where two metals' barriers were calculated to differ by 0.65 eV or more, the measured difference was typically a third of that, so a ranking of metals is the calculation's, and may not hold in real contacts. The 25 electron barriers that were calculated at 0.6 eV or less, with 1.5 eV or more for holes, were 0.5 eV too low on average. About a fifth of the library was added after this comparison: most of its magnets, ordered alloys and semimetals, every crystal of over 24 atoms, and those with Pr, Nd or a noble gas. Eleven electron barriers with those metals, seven of them Cr's, were then 0.77 eV off, or 0.43 without Cr on BN, which was 2.2 eV too low. Three more were stopped unfinished.", "properties": {"electron barrier": {"bar": "missed, with an error in a change of substrate of 0.63 eV, against a bar of 0.40 and 1.31 for predicting no change", "least_change_taken_as_resolved": "0.65 eV"}, "hole barrier": {"bar": "missed, with an error in a change of substrate of 0.80 eV, against a bar of 0.40 and 1.71 for predicting no change", "least_change_taken_as_resolved": "0.8 eV"}}, "failed": {"a barrier's change between two metals on one substrate": "an error of 0.44 eV, against a bar of 0.40 and 0.38 for predicting no change", "work of separation": "an error in a change of 1.04 J/m², against a bar of 0.45 and 0.54 for predicting no change"}}, "known_limit": "Against measurements of liquid metals on crystals with a gap, this method's works of separation did worse than predicting no change. They are those of ideal, clean faces, and can be many times the measured ones, above all on diamond, SiC and nitrides.", "warnings": ["InGaP₂ is a small ordered cell, which stands for a crystal whose mixed atoms are usually disordered. Its gap and band edges may differ from a random one's by a few tenths of an eV.", "Nothing tests how far the two crystals would react in time, or whether this interface could be grown. Other faces, endings or oxygen contents can give very different values."], "caution": "Some of these results are doubtful; see the notes after them.", "substrate": {"formula": "InGaP2", "space_group": "P-4m2", "lattice_lengths_A": [3.985, 3.985, 5.709], "face": "(112)", "cells_in_the_ending": 1, "outer_planes_before_relaxing": "InGaP₂, InGaP₂ at 2.1 Å", "on_the_relaxed_bare_face": "each element's outermost atom lies at a depth of 0.0 Å for P, 0.7 Å for In and 0.8 Å for Ga", "hse06_gap_eV": 1.78, "r2scan_rvv10_gap_without_spin_orbit_coupling_eV": 1.39, "spin_orbit_coupling_included": true, "bare_ionisation_energy_eV": 5.57, "bare_electron_affinity_eV": 3.79}, "film": {"formula": "La", "space_group": "P6_3/mmc", "lattice_lengths_A": [3.75, 3.75, 11.956], "face": "(0001)", "cells_in_the_ending": 1, "outer_planes_before_relaxing": "La, La at 3.0 Å", "note": "The lattice lengths are the unstrained crystal's, and the bare levels the strained film's.", "bare_work_function_eV": 3.36}, "fit": "11 cells of La(0001) on 3 of InGaP₂(112), with [5-4-10] along [20-1], in 135.6 Å² and 176 atoms; the film is strained by +3.6% and −2.3% in the plane and −0.8% along its normal", "values": {"electron_barrier_eV": 0.66, "hole_barrier_eV": 1.12, "work_of_separation_J_per_m2": 2.26, "shortest_distance_across_A": 2.87, "interface_dipole_eV": -1.08}, "standard_errors": {}, "definitions": {"electron_barrier_eV": "The substrate's conduction edge less the Fermi level.", "hole_barrier_eV": "The Fermi level less the substrate's valence edge.", "work_of_separation_J_per_m2": "The energy to part the interface into two relaxed slabs, with the film still strained.", "shortest_distance_across_A": "The shortest distance between an atom of the substrate and one of the film.", "interface_dipole_eV": "How far joining raises the film's levels against the substrate's, from where a common vacuum level puts them."}, "search": ["the learned potential PET-MAD, with D3's dispersion, relaxed 32 placings, and has a work of separation of 2.22 J/m² for this one", "InGaP₂ ends, before relaxing and in one cell of its face, in InGaP₂, InGaP₂ at 2.1 Å", "La ends, before relaxing and in one cell of its face, in La, La at 3.0 Å", "InGaP₂'s indices are on its ordered cell's axes, and its (112) is the (110) face of its parent zincblende"], "other_endings": [], "bonding": "shortest distance across 2.87 Å (La–P, the film's atom first); contacts within 1.17 times their covalent radii and 0.7 Å of both atoms' shortest: La–P 13.3 per nm² at 2.87–3.49 Å, La–Ga 7.4 per nm² at 2.99–3.45 Å, La–In 8.1 per nm² at 3.26–3.55 Å", "structure": {"cell_A": [[5.635, 8.022, 0.0], [-11.27, 8.022, 0.0], [0.0, 0.0, 44.8]], "symbols": "P In Ga P P In Ga P P In Ga P P In Ga P P In Ga P P In Ga P P In Ga P P In Ga P P In Ga P P In Ga P P In Ga P P In Ga P P In Ga P P In Ga P P In Ga P P In Ga P P In Ga P P In Ga P P In Ga P P In Ga P P In Ga P P In Ga P P In Ga P P In Ga P P In Ga P P In Ga P P In Ga P P In Ga P P In Ga P P In Ga P P In Ga P P In Ga P P In Ga P La La La La La La La La La La La La La La La La La La La La La La La La La La La La La La La La La La La La La La La La La La La La", "substrate_atoms": 132, "positions_from_the_learned_potential_A": [[-1.46, 9.68, 6.86], [-6.01, 11.84, 7.52], [5.23, 7.75, 7.59], [-7.32, 5.89, 7.01], [-9.87, 7.71, 9.08], [-2.82, 9.8, 9.03], [-2.83, 13.81, 9.11], [-4.22, 11.9, 9.25], [-7.05, 5.73, 11.06], [-5.65, 15.86, 11.18], [-5.65, 11.82, 11.18], [-1.45, 9.91, 11.21], [-4.23, 11.76, 13.07], [-2.82, 13.86, 13.16], [-2.82, 9.84, 13.16], [-9.86, 7.92, 13.24], [-1.41, 9.78, 15.08], [-5.64, 11.88, 15.16], [-5.64, 15.89, 15.16], [-7.04, 5.95, 15.25], [-9.86, 7.8, 17.08], [-2.82, 9.9, 17.17], [-2.82, 13.91, 17.17], [-4.23, 11.99, 17.25], [-7.04, 5.83, 19.09], [-5.64, 15.94, 19.17], [-5.64, 11.93, 19.17], [-1.41, 10.01, 19.26], [-4.23, 11.87, 21.09], [-2.82, 13.96, 21.18], [-2.82, 9.95, 21.18], [-4.23, 8.03, 21.26], [-1.43, 9.93, 23.12], [-5.61, 11.94, 23.22], [-5.67, 15.96, 23.12], [-7.03, 5.98, 23.3], [-9.96, 7.78, 25.04], [-2.89, 9.97, 25.17], [-2.86, 13.95, 25.17], [-4.36, 12.06, 25.47], [-7.2, 5.97, 27.21], [-5.53, 8.03, 27.34], [-6.29, 11.99, 27.52], [-1.33, 10.08, 27.22], [-7.09, 9.68, 6.86], [-0.38, 3.82, 7.52], [-0.4, 7.75, 7.59], [3.95, 5.89, 7.01], [1.4, 7.71, 9.08], [-8.45, 9.8, 9.03], [2.81, 5.79, 9.11], [1.41, 3.87, 9.25], [-7.05, 13.75, 11.06], [-0.02, 7.84, 11.18], [-0.02, 3.8, 11.18], [-7.09, 9.91, 11.21], [1.41, 3.74, 13.07], [2.82, 5.83, 13.16], [-8.45, 9.84, 13.16], [1.41, 7.92, 13.24], [-7.04, 9.78, 15.08], [-0.0, 3.85, 15.16], [0.0, 7.86, 15.16], [-7.04, 13.97, 15.25], [1.41, 7.8, 17.08], [-8.45, 9.9, 17.17], [2.82, 5.89, 17.17], [1.41, 3.97, 17.25], [-7.04, 13.85, 19.09], [-0.0, 7.92, 19.17], [-0.0, 3.91, 19.17], [-7.04, 10.01, 19.26], [1.41, 3.85, 21.09], [2.82, 5.94, 21.18], [-8.45, 9.95, 21.18], [-9.86, 8.03, 21.26], [-7.05, 9.85, 23.12], [-0.04, 3.98, 23.11], [-0.04, 8.01, 23.13], [-7.02, 14.04, 23.27], [1.44, 7.97, 24.97], [-8.54, 9.87, 25.14], [2.79, 6.04, 25.11], [1.5, 4.07, 25.07], [3.54, 6.02, 27.38], [-5.42, 15.54, 27.31], [0.22, 4.22, 26.99], [-7.48, 9.82, 27.44], [-1.46, 1.66, 6.86], [-0.38, 11.84, 7.52], [-6.04, 7.75, 7.59], [-1.68, 5.89, 7.01], [-4.23, 7.71, 9.08], [2.82, 9.8, 9.03], [-2.83, 5.79, 9.11], [-4.22, 3.87, 9.25], [-1.42, 5.73, 11.06], [-5.65, 7.84, 11.18], [-0.02, 11.82, 11.18], [-1.45, 1.89, 11.21], [-4.23, 3.74, 13.07], [-2.82, 5.83, 13.16], [2.82, 9.84, 13.16], [-4.23, 7.92, 13.24], [-1.41, 1.76, 15.08], [0.0, 11.88, 15.16], [-5.64, 7.86, 15.16], [-1.41, 5.95, 15.25], [-4.23, 7.8, 17.08], [2.82, 9.9, 17.17], [-2.82, 5.89, 17.17], [-4.23, 3.97, 17.25], [-1.41, 5.83, 19.09], [-5.64, 7.92, 19.17], [-0.0, 11.93, 19.17], [-1.41, 1.99, 19.26], [-4.23, 3.85, 21.09], [-2.82, 5.94, 21.18], [2.82, 9.95, 21.18], [1.41, 8.03, 21.26], [-1.39, 1.87, 23.06], [0.09, 11.96, 23.26], [-5.67, 7.93, 23.16], [-1.42, 6.08, 23.27], [-4.31, 7.89, 25.11], [-2.67, 1.95, 25.2], [-2.78, 6.07, 25.22], [-4.12, 4.08, 25.44], [-1.24, 6.15, 27.08], [0.53, 8.22, 27.27], [-5.63, 4.09, 27.39], [-1.01, 2.04, 27.15], [1.93, 8.99, 37.94], [1.28, 7.25, 35.25], [-0.41, 8.08, 32.37], [1.01, 5.86, 29.49], [-4.22, 4.61, 37.94], [0.76, 10.9, 35.25], [-1.18, 12.05, 32.21], [0.11, 10.15, 29.92], [-1.15, 6.8, 37.94], [-1.8, 5.06, 35.25], [-3.35, 5.97, 32.09], [-2.67, 4.04, 28.43], [-7.81, 6.07, 37.94], [-2.82, 12.35, 35.25], [-4.4, 13.16, 32.28], [-3.26, 11.94, 28.34], [-4.73, 8.26, 37.94], [-5.38, 6.52, 35.25], [-6.96, 7.78, 32.63], [-5.61, 5.96, 29.92], [-1.66, 10.44, 37.94], [-2.31, 8.71, 35.25], [-3.56, 9.66, 32.09], [-2.55, 7.99, 28.99], [-5.76, 15.55, 37.94], [-6.41, 13.81, 35.25], [2.75, 6.84, 32.44], [-6.3, 13.77, 29.99], [-8.32, 9.72, 37.94], [-8.97, 7.98, 35.25], [0.33, 0.66, 32.36], [-8.58, 7.49, 29.56], [-5.25, 11.9, 37.94], [-5.9, 10.17, 35.25], [-7.98, 11.24, 32.21], [-5.87, 10.0, 29.96], [-0.64, 3.15, 37.94], [-1.29, 1.42, 35.25], [-3.08, 2.69, 32.3], [3.35, 8.54, 29.35], [2.44, 5.34, 37.94], [1.79, 3.6, 35.25], [-0.21, 4.13, 32.26], [1.32, 2.35, 29.03]], "relaxed_positions_A": [[-1.46, 9.68, 6.86], [-6.01, 11.84, 7.52], [5.23, 7.75, 7.59], [-7.32, 5.89, 7.01], [-9.87, 7.71, 9.08], [-2.82, 9.8, 9.03], [-2.83, 13.81, 9.11], [-4.22, 11.9, 9.25], [-7.05, 5.73, 11.06], [-5.65, 15.86, 11.18], [-5.65, 11.82, 11.18], [-1.45, 9.91, 11.21], [-4.23, 11.76, 13.07], [-2.82, 13.86, 13.16], [-2.82, 9.84, 13.16], [-9.86, 7.92, 13.24], [-1.41, 9.78, 15.08], [-5.64, 11.88, 15.16], [-5.64, 15.89, 15.16], [-7.04, 5.95, 15.25], [-9.86, 7.8, 17.08], [-2.82, 9.9, 17.17], [-2.82, 13.91, 17.17], [-4.23, 11.99, 17.25], [-7.04, 5.83, 19.09], [-5.64, 15.94, 19.17], [-5.64, 11.93, 19.17], [-1.41, 10.01, 19.26], [-4.23, 11.87, 21.09], [-2.82, 13.96, 21.18], [-2.82, 9.95, 21.18], [-4.23, 8.03, 21.26], [-1.43, 9.92, 23.13], [-5.61, 11.94, 23.23], [-5.66, 15.97, 23.15], [-7.04, 6.0, 23.3], [-9.96, 7.81, 25.08], [-2.87, 9.97, 25.22], [-2.84, 13.99, 25.21], [-4.33, 12.07, 25.46], [-7.21, 5.98, 27.26], [-5.48, 7.98, 27.33], [-6.06, 11.99, 27.33], [-1.35, 10.07, 27.3], [-7.09, 9.68, 6.86], [-0.38, 3.82, 7.52], [-0.4, 7.75, 7.59], [3.95, 5.89, 7.01], [1.4, 7.71, 9.08], [-8.45, 9.8, 9.03], [2.81, 5.79, 9.11], [1.41, 3.87, 9.25], [-7.05, 13.75, 11.06], [-0.02, 7.84, 11.18], [-0.02, 3.8, 11.18], [-7.09, 9.91, 11.21], [1.41, 3.74, 13.07], [2.82, 5.83, 13.16], [-8.45, 9.84, 13.16], [1.41, 7.92, 13.24], [-7.04, 9.78, 15.08], [0.0, 3.85, 15.16], [0.0, 7.86, 15.16], [-7.04, 13.97, 15.25], [1.41, 7.8, 17.08], [-8.45, 9.9, 17.17], [2.82, 5.89, 17.17], [1.41, 3.97, 17.25], [-7.04, 13.85, 19.09], [0.0, 7.92, 19.17], [0.0, 3.91, 19.17], [-7.04, 10.01, 19.26], [1.41, 3.85, 21.09], [2.82, 5.94, 21.18], [-8.45, 9.95, 21.18], [-9.86, 8.03, 21.26], [-7.07, 9.86, 23.12], [-0.04, 3.97, 23.13], [-0.03, 8.01, 23.16], [-7.02, 14.04, 23.26], [1.42, 7.96, 25.02], [-8.54, 9.9, 25.19], [2.8, 6.04, 25.13], [1.47, 4.09, 25.11], [3.64, 5.94, 27.36], [-5.33, 15.44, 27.37], [0.16, 4.28, 27.02], [-7.36, 9.9, 27.43], [-1.46, 1.66, 6.86], [-0.38, 11.84, 7.52], [-6.04, 7.75, 7.59], [-1.68, 5.89, 7.01], [-4.23, 7.71, 9.08], [2.82, 9.8, 9.03], [-2.83, 5.79, 9.11], [-4.22, 3.87, 9.25], [-1.42, 5.73, 11.06], [-5.65, 7.84, 11.18], [-0.02, 11.82, 11.18], [-1.45, 1.89, 11.21], [-4.23, 3.74, 13.07], [-2.82, 5.83, 13.16], [2.82, 9.84, 13.16], [-4.23, 7.92, 13.24], [-1.41, 1.76, 15.08], [0.0, 11.88, 15.16], [-5.64, 7.86, 15.16], [-1.41, 5.95, 15.25], [-4.23, 7.8, 17.08], [2.82, 9.9, 17.17], [-2.82, 5.89, 17.17], [-4.23, 3.97, 17.25], [-1.41, 5.83, 19.09], [-5.64, 7.92, 19.17], [0.0, 11.93, 19.17], [-1.41, 1.99, 19.26], [-4.23, 3.85, 21.09], [-2.82, 5.94, 21.18], [2.82, 9.95, 21.18], [1.41, 8.03, 21.26], [-1.4, 1.86, 23.08], [0.07, 11.97, 23.25], [-5.67, 7.95, 23.16], [-1.4, 6.07, 23.26], [-4.3, 7.9, 25.09], [-2.7, 1.96, 25.24], [-2.79, 6.07, 25.19], [-4.14, 4.09, 25.38], [-1.37, 6.16, 27.11], [0.46, 8.15, 27.33], [-5.59, 4.08, 27.32], [-1.03, 2.09, 27.18], [1.62, 8.44, 38.12], [0.97, 6.7, 35.44], [-0.62, 7.96, 32.52], [1.08, 5.77, 29.56], [-4.53, 4.06, 38.12], [0.46, 10.35, 35.44], [-1.36, 11.92, 32.29], [0.18, 10.21, 29.92], [-1.45, 6.25, 38.12], [-2.1, 4.51, 35.44], [-3.51, 5.97, 32.5], [-2.62, 4.05, 28.63], [-8.11, 5.52, 38.12], [-3.13, 11.8, 35.44], [-4.6, 13.2, 32.56], [-3.18, 11.95, 28.53], [-5.04, 7.71, 38.12], [-5.69, 5.97, 35.44], [-7.12, 7.59, 32.5], [-5.55, 5.9, 29.88], [-1.97, 9.89, 38.12], [-2.62, 8.16, 35.44], [-3.86, 9.65, 32.48], [-2.61, 7.97, 29.11], [-6.06, 15.0, 38.12], [-6.71, 13.26, 35.44], [2.78, 6.7, 32.6], [-6.26, 13.58, 29.94], [-8.63, 9.16, 38.12], [-9.28, 7.43, 35.44], [0.15, 0.74, 32.41], [-8.77, 7.37, 29.78], [-5.55, 11.35, 38.12], [-6.2, 9.62, 35.44], [-8.05, 11.1, 32.39], [-5.91, 9.97, 29.91], [-0.94, 2.6, 38.12], [-1.59, 0.87, 35.44], [-3.14, 2.37, 32.49], [3.27, 8.45, 29.18], [2.13, 4.79, 38.12], [1.48, 3.05, 35.44], [-0.25, 4.2, 32.17], [1.32, 2.29, 28.93]], "largest_force_eV_per_A": 0.069}, "notes_on_the_results": {"warnings": ["The joined cell has rearranged, moving an atom of La in La by 1.3 Å, and another search could end elsewhere.", "In the joined cell, through much of the slab of La, some distances between neighbours have changed by about 0.4 Å beyond any strain, so it may no longer have the structure that is named."]}, "run_times": ["structure search with the learned potential PET-MAD and D3 (176 atoms): 275 s on 16 vCPUs (Intel Xeon).", "r²SCAN+rVV10 potentials and edges of a bulk crystal in our DFT code (4 atoms): 5 s on 16 vCPUs (AMD EPYC).", "HSE06 band edges of a bulk crystal in our DFT code (4 atoms): 8 s on 16 vCPUs (AMD EPYC).", "r²SCAN+rVV10 relaxation of a slab in our DFT code, 2 runs (132 to 176 atoms): 244 to 2,227 s each on 16 vCPUs (Intel Xeon).", "r²SCAN+rVV10 single point of a slab in our DFT code, 2 runs (132 to 176 atoms): 221 to 766 s each on 16 vCPUs (Intel Xeon).", "r²SCAN+rVV10 relaxation of a slab in our DFT code (44 atoms): 714 s on 16 vCPUs (Intel Xeon).", "r²SCAN+rVV10 single point of a slab in our DFT code (44 atoms): 219 s on 16 vCPUs (Intel Xeon)."]}